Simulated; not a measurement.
{"material": "F-43m GaSb(110) on Ia-3 Y₂O₃(110)", "family": "junctions of semiconductors and insulators", "design": {"substrate": "Y2O3", "film": "GaSb", "fit": 1}, "method": "One abrupt interface between two stoichiometric slabs in vacuum, at 0 K, with the film strained to the substrate. Indices are on the axes of each space group's standard setting. Each crystal was relaxed beforehand in r²SCAN+rVV10 in VASP. The learned potential PET-MAD ranked its faces and endings, and with D3 chose the arrangement, and but for magnetic metals and some other magnets set the film's thinning and inner displacements and each slab's far face, which DFT holds as they are. r²SCAN+rVV10 in our DFT code (PAW, 480 eV, dipole correction) relaxed up to 6 Å on each side of the interface, and the same atoms of each slab alone, for up to three pairs of endings. The values are those of the pair with the highest work of separation less the cost of its two cuts, which is the potential's less what the bare slabs gain in DFT. Band edges are those of the unstrained bulk crystals in HSE06, plus any spin–orbit shift from r²SCAN in VASP, lined up by the atoms' potentials in each slab's middle, and followed to the interface along any field there.", "check_against_measurements": {"summary": "The valence offsets were compared with published measurements on 103 pairs, whatever face was measured, and the conduction offsets on 40, many of them derived from measured gaps. They were 0.91 and 0.93 eV off (root mean square). Half of the valence offsets were within 0.38 eV, but 19 missed by over 1 eV, and the worst by 3.9 eV. Sorted afterwards, those with a face that is said to be made neutral by a partly filled plane, or with a warning of a field, did no better than predicting no change, and those with a gap of over 6 eV were about 1.2 eV off. The work and the dipole are unchecked. About a fifth of the library was added after this comparison: most of its magnets, ordered alloys and semimetals, every crystal of over 24 atoms, and those with Pr, Nd or a noble gas.", "properties": {"valence offset": {"bar": "missed, with a mean error in a change of 0.92 eV, against a bar of 0.35 and 1.76 for predicting no change", "least_change_taken_as_resolved": "0.95 eV"}, "conduction offset": {"bar": "missed, with a mean error in a change of 0.70 eV, against a bar of 0.35 and 1.42 for predicting no change", "least_change_taken_as_resolved": "0.95 eV"}}}, "known_limit": "Our DFT code often warns that a k-mesh, which is shifted off Γ, lacks the crystal's symmetry. For 107 bulk crystals with that warning, the HSE06 gaps were within 0.1 eV of VASP's. Its effect on the slabs is untested.", "warnings": ["Only those faces of Y₂O₃ that have small cells were tried, so it may have one of lower energy.", "Nothing tests how far the two crystals would react in time, or whether this interface could be grown. Other faces, endings or oxygen contents can give very different values."], "substrate": {"formula": "Y2O3", "space_group": "Ia-3", "lattice_lengths_A": [10.585, 10.585, 10.585], "face": "(110)", "cells_in_the_ending": 1, "outer_planes_before_relaxing": "Y₃O₃, YO₃ at 0.4 Å, YO₃ at 1.9 Å, Y₃O₂ at 2.2 Å", "on_the_relaxed_bare_face": "each element's outermost atom lies at a depth of 0.0 Å for O and 0.1 Å for Y", "hse06_gap_eV": 5.68, "r2scan_rvv10_gap_without_spin_orbit_coupling_eV": 4.61, "spin_orbit_coupling_included": true, "bare_ionisation_energy_eV": 5.93, "bare_electron_affinity_eV": 0.25}, "film": {"formula": "GaSb", "space_group": "F-43m", "lattice_lengths_A": [6.11, 6.11, 6.11], "face": "(110)", "cells_in_the_ending": 1, "outer_planes_before_relaxing": "GaSb, GaSb at 2.2 Å", "on_the_relaxed_bare_face": "each element's outermost atom lies at a depth of 0.0 Å for Sb and 0.8 Å for Ga", "note": "The lattice lengths are the unstrained crystal's, and the bare levels the strained film's.", "hse06_gap_eV": 0.61, "r2scan_rvv10_gap_without_spin_orbit_coupling_eV": 0.49, "spin_orbit_coupling_included": true, "bare_ionisation_energy_eV": 4.57, "bare_electron_affinity_eV": 3.95}, "fit": "6 cells of GaSb(110) on 2 of Y₂O₃(110), with [1-1-1] along [001], in 158.5 Å² and 332 atoms; the film is strained by +0.0% and +0.0% in the plane and +0.1% along its normal", "values": {"valence_offset_eV": 2.74, "conduction_offset_eV": -2.33, "work_of_separation_J_per_m2": 0.55, "shortest_distance_across_A": 1.88, "interface_dipole_eV": 1.38, "alignment": "straddling (type I), with the lower conduction edge in GaSb and the higher valence edge in GaSb"}, "standard_errors": {"work_of_separation_J_per_m2": 0.03, "valence_offset_eV": 0.19, "conduction_offset_eV": 0.19, "interface_dipole_eV": 0.11, "shortest_distance_across_A": 0.01}, "definitions": {"valence_offset_eV": "The film's valence edge less the substrate's.", "conduction_offset_eV": "The film's conduction edge less the substrate's.", "work_of_separation_J_per_m2": "The energy to part the interface into two relaxed slabs, with the film still strained.", "shortest_distance_across_A": "The shortest distance between an atom of the substrate and one of the film.", "interface_dipole_eV": "How far joining raises the film's levels against the substrate's, from where a common vacuum level puts them.", "standard_errors": "Rough allowances for tied endings, a field in a slab, charge in r²SCAN's bands or a semimetal's gap on the k-mesh. They aren't statistical, and leave out the method's own error."}, "search": ["the learned potential PET-MAD, with D3's dispersion, relaxed 64 placings of 2 pairs of endings, and has a work of separation of 0.60 J/m² for this one", "Y₂O₃ ends, before relaxing and in one cell of its face, in Y₃O₃, YO₃ at 0.4 Å, YO₃ at 1.9 Å, Y₃O₂ at 2.2 Å", "GaSb ends, before relaxing and in one cell of its face, in GaSb, GaSb at 2.2 Å"], "other_endings": ["in the same DFT with Y₂O₃ ending in YO₃, Y₃O₂ at 0.4 Å, O at 0.6 Å, Y₃O₃ at 2.1 Å, which ranks 0.05 J/m² behind: valence offset +3.12 eV, conduction offset −1.94 eV, dipole +1.60 eV and work of separation 0.50 J/m², with a bare ionisation energy of 6.10 eV for Y₂O₃ and Ga–O nearest across (its joined cell's furthest atom, of Ga, moved 0.82 Å)", "another pair of endings ties with the first, in this ranking or in the potential's alone, so its values could have come first"], "bonding": "shortest distance across 1.88 Å (Ga–O, the film's atom first); contacts within 1.17 times their covalent radii and 0.7 Å of both atoms' shortest: Ga–O 1.3 per nm² at 1.88 Å, Sb–Y 5.0 per nm² at 3.18–3.56 Å, Ga–Y 0.6 per nm² at 3.35 Å", "structure": {"cell_A": [[6.111, 8.643, 0.0], [-12.223, 8.643, 0.0], [0.0, 0.0, 56.0]], "symbols": "O Y O O Y Y O O Y O Y O O O Y Y O O O Y O Y O O Y Y O O Y O Y O O O Y Y O O O Y O Y O O Y Y O O Y O Y O O O Y Y O O O Y O Y O O Y Y O O Y O Y O O O Y Y O O O Y O Y O O Y Y O O Y O Y O O O Y Y O O O Y O Y O O Y Y O O Y O Y O O O Y Y O O O Y O Y O O Y Y O O Y O Y O O O Y Y O O O Y O Y O O Y Y O O Y O Y O O O Y Y O O O Y O Y O O Y Y O O Y O Y O O O Y Y O O O Y O Y O O Y Y O O Y O Y O O O Y Y O O O Y Ga Sb Ga Sb Ga Sb Ga Sb Ga Sb Ga Sb Ga Sb Ga Sb Ga Sb Ga Sb Ga Sb Ga Sb Ga Sb Ga Sb Ga Sb Ga Sb Ga Sb Ga Sb Ga Sb Ga Sb Ga Sb Ga Sb Ga Sb Ga Sb Ga Sb Ga Sb Ga Sb Ga Sb Ga Sb Ga Sb Ga Sb Ga Sb Ga Sb Ga Sb Ga Sb Ga Sb Ga Sb Ga Sb Ga Sb Ga Sb Ga Sb Ga Sb Ga Sb Ga Sb Ga Sb Ga Sb Ga Sb Ga Sb Ga Sb Ga Sb Ga Sb Ga Sb Ga Sb Ga Sb Ga Sb Ga Sb Ga Sb Ga Sb Ga Sb Ga Sb Ga Sb Ga Sb Ga Sb Ga Sb Ga Sb Ga Sb", "substrate_atoms": 200, "positions_from_the_learned_potential_A": [[0.86, 4.26, 7.13], [-7.91, 8.86, 7.32], [-8.39, 10.98, 7.19], [-5.57, 14.57, 7.35], [1.54, 2.23, 7.5], [4.61, 6.53, 7.53], [2.45, 6.98, 7.39], [-3.71, 10.61, 7.7], [-1.24, 4.17, 7.67], [-9.96, 8.66, 7.74], [1.72, 5.35, 8.84], [5.25, 7.83, 9.07], [-6.97, 9.46, 9.14], [-8.18, 13.87, 9.12], [-7.81, 11.64, 9.23], [-1.72, 7.27, 9.15], [-5.62, 12.03, 9.37], [2.09, 3.11, 9.42], [-0.47, 5.4, 9.37], [-4.75, 9.9, 9.48], [-0.73, 8.54, 10.79], [4.38, 6.63, 10.91], [2.06, 6.44, 10.86], [-0.46, 2.31, 11.05], [-1.51, 4.33, 11.12], [-7.64, 8.64, 11.14], [-5.64, 14.98, 11.19], [-8.17, 10.86, 11.36], [-10.49, 10.67, 11.36], [-5.37, 8.72, 11.45], [-1.33, 7.42, 12.75], [-5.64, 11.88, 12.83], [-8.17, 14.23, 12.83], [-0.47, 5.26, 12.91], [1.73, 5.68, 12.99], [-4.38, 10.0, 12.99], [2.06, 3.47, 13.07], [0.86, 7.84, 13.14], [-11.36, 9.45, 13.15], [-7.84, 12.02, 13.23], [3.92, 8.64, 14.54], [-4.78, 13.1, 14.62], [-2.33, 6.71, 14.62], [-8.44, 10.48, 14.78], [-7.64, 15.12, 14.86], [1.53, 2.16, 14.86], [-0.73, 2.48, 14.94], [2.33, 6.25, 15.1], [1.73, 8.5, 15.1], [-6.97, 12.97, 15.18], [-4.38, 9.58, 16.49], [2.19, 3.52, 16.57], [-0.86, 5.12, 16.58], [-11.23, 9.5, 16.65], [-1.73, 7.28, 16.73], [-7.84, 11.6, 16.73], [0.47, 7.7, 16.81], [5.12, 7.38, 16.89], [-6.58, 9.72, 16.9], [1.33, 5.54, 16.97], [-6.84, 12.87, 18.28], [1.33, 2.3, 18.36], [-4.05, 10.76, 18.36], [2.58, 6.62, 18.52], [-7.64, 8.64, 18.6], [-1.53, 4.32, 18.6], [-8.69, 10.66, 18.68], [-2.06, 6.52, 18.84], [-7.44, 14.98, 18.85], [0.73, 4.41, 18.92], [-7.43, 11.77, 20.25], [0.45, 7.57, 20.3], [-11.24, 9.89, 20.29], [-6.57, 9.58, 20.38], [-4.39, 10.01, 20.47], [1.73, 5.69, 20.47], [5.11, 7.8, 20.51], [-5.22, 12.19, 20.65], [-8.32, 13.79, 20.61], [-1.73, 7.7, 20.72], [0.8, 4.38, 22.1], [-7.83, 8.77, 22.1], [-8.45, 11.01, 22.06], [-5.41, 14.85, 22.26], [-10.68, 10.82, 22.35], [4.55, 6.55, 22.41], [2.29, 6.8, 22.4], [-3.79, 10.59, 22.57], [-1.39, 4.11, 22.5], [-10.03, 8.67, 22.68], [1.83, 5.18, 23.92], [5.33, 7.95, 24.03], [-6.96, 9.47, 23.98], [-8.23, 13.68, 23.79], [-7.86, 11.6, 24.16], [-1.78, 7.32, 24.2], [-5.63, 11.91, 24.21], [2.09, 3.02, 24.26], [-0.03, 6.03, 25.08], [-4.92, 9.82, 24.27], [-2.2, 12.9, 7.13], [1.26, 8.86, 7.32], [0.77, 10.98, 7.19], [-2.52, 5.92, 7.35], [-1.51, 10.87, 7.5], [-4.56, 6.53, 7.53], [-6.72, 6.98, 7.39], [-0.66, 1.96, 7.7], [-4.3, 12.81, 7.67], [-0.79, 8.66, 7.74], [-7.44, 5.35, 8.84], [-3.91, 7.83, 9.07], [2.2, 9.46, 9.14], [-5.13, 5.23, 9.12], [1.35, 11.64, 9.23], [-4.77, 15.91, 9.15], [-2.56, 3.38, 9.37], [-0.97, 11.75, 9.42], [-3.52, 14.04, 9.37], [-1.69, 1.26, 9.48], [-9.9, 8.54, 10.79], [-4.79, 6.63, 10.91], [-7.11, 6.44, 10.86], [-3.52, 10.95, 11.05], [-4.57, 12.97, 11.12], [1.52, 8.64, 11.14], [-2.58, 6.34, 11.19], [1.0, 10.86, 11.36], [-1.32, 10.67, 11.36], [3.8, 8.72, 11.45], [-4.38, 16.06, 12.75], [-2.58, 3.24, 12.83], [-5.12, 5.59, 12.83], [-3.53, 13.9, 12.91], [-7.44, 5.68, 12.99], [-1.33, 1.36, 12.99], [-0.99, 12.11, 13.07], [-8.31, 7.84, 13.14], [-2.19, 9.45, 13.15], [1.33, 12.02, 13.23], [-5.25, 8.64, 14.54], [-1.73, 4.46, 14.62], [-5.38, 15.36, 14.62], [0.73, 10.48, 14.78], [-4.58, 6.48, 14.86], [-1.53, 10.8, 14.86], [-3.78, 11.13, 14.94], [-6.84, 6.25, 15.1], [-7.44, 8.5, 15.1], [-3.92, 4.33, 15.18], [-1.33, 0.94, 16.49], [-0.86, 12.16, 16.57], [-3.92, 13.77, 16.58], [-2.06, 9.5, 16.65], [-4.78, 15.92, 16.73], [1.33, 11.6, 16.73], [-8.69, 7.7, 16.81], [-4.05, 7.38, 16.89], [2.58, 9.72, 16.9], [-7.84, 5.54, 16.97], [-3.78, 4.23, 18.28], [-1.73, 10.94, 18.36], [-0.99, 2.12, 18.36], [-6.58, 6.62, 18.52], [1.53, 8.64, 18.6], [-4.58, 12.96, 18.6], [0.47, 10.66, 18.68], [-5.12, 15.17, 18.84], [-4.38, 6.34, 18.85], [-2.33, 13.05, 18.92], [1.68, 11.74, 20.23], [-8.7, 7.54, 20.31], [-2.03, 9.91, 20.38], [2.56, 9.59, 20.38], [-1.34, 1.33, 20.43], [-7.43, 5.66, 20.49], [-4.01, 7.78, 20.55], [-2.23, 3.52, 20.61], [-5.25, 5.13, 20.61], [-10.9, 7.71, 20.68], [-2.08, 12.91, 22.12], [1.34, 8.77, 22.11], [0.65, 11.03, 22.13], [-2.2, 6.17, 22.39], [-1.57, 10.77, 22.43], [-4.6, 6.46, 22.42], [-6.82, 6.8, 22.42], [-0.73, 1.92, 22.52], [-4.4, 12.86, 22.71], [-0.85, 8.63, 22.81], [-7.41, 5.28, 23.97], [-3.82, 7.94, 23.85], [2.39, 9.51, 23.83], [-5.2, 5.0, 23.91], [1.43, 11.59, 24.12], [-4.8, 15.94, 24.06], [-2.57, 3.39, 24.11], [-1.15, 11.66, 24.72], [-3.4, 14.32, 24.17], [-1.73, 1.24, 24.32], [-7.5, 15.08, 48.09], [-5.03, 14.59, 48.87], [-4.61, 13.37, 46.54], [-6.13, 11.2, 46.41], [-9.68, 8.29, 44.27], [-5.09, 14.77, 44.3], [-4.58, 13.35, 42.12], [-2.04, 12.63, 42.12], [-9.68, 8.31, 39.96], [-5.09, 14.79, 39.96], [-4.58, 13.35, 37.8], [-2.04, 12.63, 37.8], [-9.68, 8.31, 35.63], [-5.09, 14.79, 35.63], [-4.58, 13.35, 33.47], [-2.04, 12.63, 33.47], [-9.65, 8.27, 31.37], [-5.06, 14.75, 31.29], [-4.47, 13.3, 29.11], [-1.95, 12.56, 28.89], [-9.58, 7.89, 27.56], [-5.15, 14.62, 26.92], [-1.38, 10.76, 48.09], [1.08, 10.27, 48.87], [1.5, 9.05, 46.54], [-0.02, 6.88, 46.41], [-3.57, 3.97, 44.27], [1.02, 10.45, 44.3], [1.53, 9.03, 42.12], [4.07, 8.31, 42.12], [-3.57, 3.99, 39.96], [1.02, 10.47, 39.96], [1.53, 9.03, 37.8], [4.07, 8.31, 37.8], [-3.57, 3.99, 35.63], [1.02, 10.47, 35.63], [1.53, 9.03, 33.47], [4.07, 8.31, 33.47], [-3.57, 4.02, 31.29], [0.99, 10.51, 31.34], [1.47, 9.0, 29.24], [4.05, 8.42, 29.31], [-3.38, 3.59, 27.56], [1.18, 10.23, 26.96], [0.65, 5.0, 48.09], [3.12, 4.51, 48.87], [-8.68, 11.93, 46.54], [-10.2, 9.76, 46.41], [4.58, 6.85, 44.27], [3.06, 4.68, 44.3], [-8.66, 11.91, 42.12], [-6.11, 11.19, 42.12], [4.58, 6.87, 39.96], [3.06, 4.71, 39.96], [-8.66, 11.91, 37.8], [-6.11, 11.19, 37.8], [4.58, 6.87, 35.63], [3.06, 4.71, 35.63], [-8.66, 11.91, 33.47], [-6.11, 11.19, 33.47], [4.62, 6.85, 31.34], [3.05, 4.72, 31.34], [-8.72, 11.97, 29.15], [-6.14, 11.22, 29.21], [-7.57, 15.2, 27.63], [3.08, 4.63, 26.92], [-5.46, 9.32, 48.09], [-3.0, 8.83, 48.87], [-2.57, 7.61, 46.54], [-4.09, 5.44, 46.41], [-1.53, 11.17, 44.27], [-3.05, 9.0, 44.3], [-2.55, 7.59, 42.12], [-0.0, 6.87, 42.12], [-1.53, 11.19, 39.96], [-3.06, 9.03, 39.96], [-2.55, 7.59, 37.8], [-0.0, 6.87, 37.8], [-1.53, 11.19, 35.63], [-3.06, 9.03, 35.63], [-2.55, 7.59, 33.47], [-0.0, 6.87, 33.47], [-1.54, 11.26, 31.21], [-3.04, 9.07, 31.33], [-2.5, 7.67, 29.17], [-0.01, 6.83, 29.04], [-1.28, 11.13, 26.53], [-2.93, 8.98, 26.89], [-3.42, 3.56, 48.09], [-0.96, 3.07, 48.87], [-0.53, 1.85, 46.54], [4.06, 8.32, 46.41], [0.51, 5.41, 44.27], [-1.02, 3.24, 44.3], [-0.51, 1.83, 42.12], [-10.19, 9.75, 42.12], [0.51, 5.43, 39.96], [-1.02, 3.27, 39.96], [-0.51, 1.83, 37.8], [-10.19, 9.75, 37.8], [0.51, 5.43, 35.63], [-1.02, 3.27, 35.63], [-0.51, 1.83, 33.47], [-10.19, 9.75, 33.47], [0.5, 5.46, 31.27], [-1.02, 3.3, 31.34], [-0.47, 1.89, 29.19], [-10.16, 9.76, 29.26], [0.38, 5.35, 26.79], [-0.93, 3.05, 26.91], [-9.53, 7.88, 48.09], [-7.07, 7.39, 48.87], [-6.64, 6.17, 46.54], [-2.06, 12.64, 46.41], [-5.6, 9.73, 44.27], [-7.13, 7.56, 44.3], [-6.62, 6.15, 42.12], [-4.07, 5.43, 42.12], [-5.6, 9.75, 39.96], [-7.13, 7.59, 39.96], [-6.62, 6.15, 37.8], [-4.07, 5.43, 37.8], [-5.6, 9.75, 35.63], [-7.13, 7.59, 35.63], [-6.62, 6.15, 33.47], [-4.07, 5.43, 33.47], [-5.61, 9.73, 31.34], [-7.11, 7.55, 31.28], [-6.69, 6.17, 29.02], [-4.09, 5.53, 29.15], [-5.47, 9.34, 27.53], [-7.13, 7.48, 26.7]], "relaxed_positions_A": [[0.86, 4.26, 7.13], [-7.91, 8.86, 7.32], [-8.39, 10.98, 7.19], [-5.57, 14.57, 7.35], [1.54, 2.23, 7.5], [4.61, 6.53, 7.53], [2.45, 6.98, 7.39], [-3.71, 10.61, 7.7], [-1.24, 4.17, 7.67], [-9.96, 8.66, 7.74], [1.72, 5.35, 8.84], [5.25, 7.83, 9.07], [-6.97, 9.46, 9.14], [-8.18, 13.87, 9.12], [-7.81, 11.64, 9.23], [-1.72, 7.27, 9.15], [-5.62, 12.03, 9.37], [2.09, 3.11, 9.42], [-0.47, 5.4, 9.37], [-4.75, 9.9, 9.48], [-0.73, 8.54, 10.79], [4.38, 6.63, 10.91], [2.06, 6.44, 10.86], [-0.46, 2.31, 11.05], [-1.51, 4.33, 11.12], [-7.64, 8.64, 11.14], [-5.64, 14.98, 11.19], [-8.17, 10.86, 11.36], [-10.49, 10.67, 11.36], [-5.37, 8.72, 11.45], [-1.33, 7.42, 12.75], [-5.64, 11.88, 12.83], [-8.17, 14.23, 12.83], [-0.47, 5.26, 12.91], [1.73, 5.68, 12.99], [-4.38, 10.0, 12.99], [2.06, 3.47, 13.07], [0.86, 7.84, 13.14], [-11.36, 9.45, 13.15], [-7.84, 12.02, 13.23], [3.92, 8.64, 14.54], [-4.78, 13.1, 14.62], [-2.33, 6.71, 14.62], [-8.44, 10.48, 14.78], [-7.64, 15.12, 14.86], [1.53, 2.16, 14.86], [-0.73, 2.48, 14.94], [2.33, 6.25, 15.1], [1.73, 8.5, 15.1], [-6.97, 12.97, 15.18], [-4.38, 9.58, 16.49], [2.19, 3.52, 16.57], [-0.86, 5.12, 16.58], [-11.23, 9.5, 16.65], [-1.73, 7.28, 16.73], [-7.84, 11.6, 16.73], [0.47, 7.7, 16.81], [5.12, 7.38, 16.89], [-6.58, 9.72, 16.9], [1.33, 5.54, 16.97], [-6.84, 12.87, 18.28], [1.33, 2.3, 18.36], [-4.05, 10.76, 18.36], [2.58, 6.62, 18.52], [-7.64, 8.64, 18.6], [-1.53, 4.32, 18.6], [-8.69, 10.66, 18.68], [-2.06, 6.52, 18.84], [-7.44, 14.98, 18.85], [0.73, 4.41, 18.92], [-7.42, 11.77, 20.24], [0.44, 7.57, 20.3], [-11.24, 9.89, 20.29], [-6.57, 9.58, 20.38], [-4.39, 10.01, 20.47], [1.73, 5.69, 20.46], [5.12, 7.8, 20.51], [-5.22, 12.19, 20.65], [-8.32, 13.79, 20.61], [-1.74, 7.69, 20.73], [0.8, 4.38, 22.1], [-7.84, 8.77, 22.1], [-8.45, 11.01, 22.05], [-5.41, 14.85, 22.26], [-10.68, 10.82, 22.35], [4.55, 6.56, 22.4], [2.29, 6.8, 22.39], [-3.79, 10.59, 22.57], [-1.39, 4.11, 22.5], [-10.04, 8.67, 22.67], [1.83, 5.19, 23.9], [5.33, 7.94, 24.04], [-6.97, 9.47, 23.98], [-8.24, 13.68, 23.78], [-7.86, 11.6, 24.15], [-1.78, 7.31, 24.19], [-5.63, 11.9, 24.2], [2.08, 3.03, 24.26], [-0.02, 6.02, 25.09], [-4.92, 9.82, 24.26], [-2.2, 12.9, 7.13], [1.26, 8.86, 7.32], [0.77, 10.98, 7.19], [-2.52, 5.92, 7.35], [-1.51, 10.87, 7.5], [-4.56, 6.53, 7.53], [-6.72, 6.98, 7.39], [-0.66, 1.96, 7.7], [-4.3, 12.81, 7.67], [-0.79, 8.66, 7.74], [-7.44, 5.35, 8.84], [-3.91, 7.83, 9.07], [2.2, 9.46, 9.14], [-5.13, 5.23, 9.12], [1.35, 11.64, 9.23], [-4.77, 15.91, 9.15], [-2.56, 3.38, 9.37], [-0.97, 11.75, 9.42], [-3.52, 14.04, 9.37], [-1.69, 1.26, 9.48], [-9.9, 8.54, 10.79], [-4.79, 6.63, 10.91], [-7.11, 6.44, 10.86], [-3.52, 10.95, 11.05], [-4.57, 12.97, 11.12], [1.52, 8.64, 11.14], [-2.58, 6.34, 11.19], [1.0, 10.86, 11.36], [-1.32, 10.67, 11.36], [3.8, 8.72, 11.45], [-4.38, 16.06, 12.75], [-2.58, 3.24, 12.83], [-5.12, 5.59, 12.83], [-3.53, 13.9, 12.91], [-7.44, 5.68, 12.99], [-1.33, 1.36, 12.99], [-0.99, 12.11, 13.07], [-8.31, 7.84, 13.14], [-2.19, 9.45, 13.15], [1.33, 12.02, 13.23], [-5.25, 8.64, 14.54], [-1.73, 4.46, 14.62], [-5.38, 15.36, 14.62], [0.73, 10.48, 14.78], [-4.58, 6.48, 14.86], [-1.53, 10.8, 14.86], [-3.78, 11.13, 14.94], [-6.84, 6.25, 15.1], [-7.44, 8.5, 15.1], [-3.92, 4.33, 15.18], [-1.33, 0.94, 16.49], [-0.86, 12.16, 16.57], [-3.92, 13.77, 16.58], [-2.06, 9.5, 16.65], [-4.78, 15.92, 16.73], [1.33, 11.6, 16.73], [-8.69, 7.7, 16.81], [-4.05, 7.38, 16.89], [2.58, 9.72, 16.9], [-7.84, 5.54, 16.97], [-3.78, 4.23, 18.28], [-1.73, 10.94, 18.36], [-0.99, 2.12, 18.36], [-6.58, 6.62, 18.52], [1.53, 8.64, 18.6], [-4.58, 12.96, 18.6], [0.47, 10.66, 18.68], [-5.12, 15.17, 18.84], [-4.38, 6.34, 18.85], [-2.33, 13.05, 18.92], [1.68, 11.74, 20.22], [-8.7, 7.54, 20.31], [-2.03, 9.91, 20.38], [2.56, 9.59, 20.38], [-1.34, 1.33, 20.43], [-7.43, 5.67, 20.48], [-4.01, 7.78, 20.55], [-2.23, 3.52, 20.62], [-5.25, 5.13, 20.61], [-10.9, 7.71, 20.67], [-2.08, 12.9, 22.12], [1.33, 8.77, 22.1], [0.64, 11.02, 22.1], [-2.21, 6.16, 22.38], [-1.57, 10.76, 22.41], [-4.6, 6.46, 22.41], [-6.82, 6.8, 22.41], [-0.73, 1.92, 22.52], [-4.39, 12.85, 22.7], [-0.86, 8.63, 22.81], [-7.41, 5.28, 23.95], [-3.82, 7.94, 23.84], [2.38, 9.52, 23.81], [-5.21, 5.0, 23.89], [1.42, 11.59, 24.1], [-4.8, 15.93, 24.04], [-2.57, 3.38, 24.13], [-1.12, 11.65, 24.73], [-3.41, 14.31, 24.17], [-1.75, 1.23, 24.32], [-7.48, 15.11, 48.11], [-5.02, 14.62, 48.88], [-4.59, 13.4, 46.55], [-6.12, 11.23, 46.42], [-9.67, 8.32, 44.28], [-5.08, 14.79, 44.31], [-4.57, 13.38, 42.13], [-2.02, 12.66, 42.13], [-9.66, 8.33, 39.97], [-5.08, 14.82, 39.97], [-4.57, 13.38, 37.81], [-2.02, 12.66, 37.81], [-9.66, 8.33, 35.65], [-5.08, 14.82, 35.65], [-4.57, 13.38, 33.48], [-2.02, 12.66, 33.48], [-9.64, 8.29, 31.38], [-5.05, 14.77, 31.31], [-4.44, 13.31, 29.15], [-1.93, 12.56, 28.88], [-9.55, 7.92, 27.59], [-5.11, 14.62, 26.95], [-1.37, 10.78, 48.11], [1.09, 10.3, 48.88], [1.52, 9.08, 46.55], [-0.0, 6.91, 46.42], [-3.55, 4.0, 44.28], [1.03, 10.47, 44.31], [1.54, 9.05, 42.13], [4.09, 8.33, 42.13], [-3.55, 4.01, 39.97], [1.03, 10.5, 39.97], [1.54, 9.05, 37.81], [4.09, 8.33, 37.81], [-3.55, 4.01, 35.65], [1.03, 10.5, 35.65], [1.54, 9.05, 33.48], [4.09, 8.33, 33.48], [-3.57, 4.04, 31.3], [0.99, 10.52, 31.36], [1.48, 9.02, 29.26], [4.05, 8.43, 29.29], [-3.34, 3.6, 27.53], [1.21, 10.23, 26.96], [0.67, 5.02, 48.11], [3.13, 4.54, 48.88], [-8.67, 11.96, 46.55], [-10.19, 9.79, 46.42], [4.59, 6.88, 44.28], [3.07, 4.71, 44.31], [-8.64, 11.94, 42.13], [-6.1, 11.22, 42.13], [4.6, 6.89, 39.97], [3.07, 4.73, 39.97], [-8.64, 11.94, 37.81], [-6.1, 11.22, 37.81], [4.6, 6.89, 35.65], [3.07, 4.73, 35.65], [-8.64, 11.94, 33.48], [-6.1, 11.22, 33.48], [4.62, 6.87, 31.35], [3.05, 4.75, 31.36], [-8.71, 11.99, 29.18], [-6.13, 11.25, 29.21], [-7.55, 15.19, 27.62], [3.1, 4.61, 26.92], [-5.45, 9.34, 48.11], [-2.98, 8.86, 48.88], [-2.56, 7.64, 46.55], [-4.08, 5.47, 46.42], [-1.52, 11.2, 44.28], [-3.04, 9.03, 44.31], [-2.53, 7.61, 42.13], [0.01, 6.89, 42.13], [-1.51, 11.22, 39.97], [-3.04, 9.05, 39.97], [-2.53, 7.61, 37.81], [0.01, 6.89, 37.81], [-1.51, 11.22, 35.65], [-3.04, 9.05, 35.65], [-2.53, 7.61, 33.48], [0.01, 6.89, 33.48], [-1.53, 11.28, 31.22], [-3.03, 9.09, 31.34], [-2.49, 7.69, 29.17], [0.01, 6.84, 29.04], [-1.26, 11.11, 26.52], [-2.91, 8.99, 26.87], [-3.41, 3.58, 48.11], [-0.94, 3.1, 48.88], [-0.52, 1.87, 46.55], [4.07, 8.35, 46.42], [0.52, 5.44, 44.28], [-1.0, 3.27, 44.31], [-0.5, 1.85, 42.13], [-10.17, 9.78, 42.13], [0.52, 5.45, 39.97], [-1.01, 3.29, 39.97], [-0.5, 1.85, 37.81], [-10.17, 9.78, 37.81], [0.52, 5.45, 35.65], [-1.01, 3.29, 35.65], [-0.5, 1.85, 33.48], [-10.17, 9.78, 33.48], [0.5, 5.48, 31.28], [-1.01, 3.32, 31.36], [-0.48, 1.91, 29.21], [-10.17, 9.8, 29.27], [0.41, 5.36, 26.79], [-0.88, 3.04, 26.91], [-9.52, 7.9, 48.11], [-7.06, 7.42, 48.88], [-6.63, 6.2, 46.55], [-2.04, 12.67, 46.42], [-5.59, 9.76, 44.28], [-7.12, 7.59, 44.31], [-6.61, 6.17, 42.13], [-4.06, 5.45, 42.13], [-5.59, 9.78, 39.97], [-7.12, 7.61, 39.97], [-6.61, 6.17, 37.81], [-4.06, 5.45, 37.81], [-5.59, 9.78, 35.65], [-7.12, 7.61, 35.65], [-6.61, 6.17, 33.48], [-4.06, 5.45, 33.48], [-5.6, 9.75, 31.35], [-7.1, 7.57, 31.29], [-6.67, 6.16, 29.07], [-4.07, 5.54, 29.13], [-5.47, 9.37, 27.54], [-7.1, 7.46, 26.73]], "largest_force_eV_per_A": 0.057}, "run_times": ["structure search with the learned potential PET-MAD and D3 (332 atoms): 1,009 s on 16 vCPUs (AMD EPYC).", "r²SCAN+rVV10 potentials and edges of a bulk crystal in our DFT code, 2 runs (2 to 40 atoms): 4 to 9 s each on 16 vCPUs (AMD EPYC).", "HSE06 band edges of a bulk crystal in our DFT code (40 atoms): 12 s on 60 vCPUs (AMD EPYC).", "HSE06 band edges of a bulk crystal in our DFT code (2 atoms): 8 s on 16 vCPUs (AMD EPYC).", "r²SCAN+rVV10 relaxation of a slab in our DFT code, 3 runs (332 atoms): 1,114 to 3,939 s each on 60 vCPUs (Intel Xeon).", "r²SCAN+rVV10 single point of a slab in our DFT code, 2 runs (332 atoms): 563 to 682 s each on 60 vCPUs (Intel Xeon).", "r²SCAN+rVV10 relaxation of a slab in our DFT code, 3 runs (132 to 200 atoms): 363 to 588 s each on 16 vCPUs (Intel Xeon).", "r²SCAN+rVV10 single point of a slab in our DFT code, 3 runs (132 to 200 atoms): 171 to 213 s each on 16 vCPUs (Intel Xeon)."]}